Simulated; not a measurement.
{"material": "Pca2₁ Bi₂WO₆(010) on P4₂/nmc ZrO₂(100)", "family": "junctions of semiconductors and insulators", "design": {"substrate": "ZrO2 P4_2/nmc", "film": "Bi2WO6", "fit": 1}, "method": "Our DFT code. r²SCAN+rVV10 with PAW at 480 eV and a dipole correction, on two stoichiometric slabs that meet at one interface, in vacuum. A metal's slab is about 12 Å thick, and another's about 18 to 22 Å, or less in the densest crystals. The learned potential PET-MAD, with D3, thins the strained film, relaxes each slab's far face, and searches the placings of a few stored endings. It moves a magnetic metal, and some other magnets, only as a whole, and those thin as a usual metal does. For up to three pairs of endings, DFT then relaxes up to 6 Å on each side of the interface, with the rest of the film rigid, and the same atoms of each slab alone. The values are those of the pair with the highest work of separation less the cost of its two cuts, which is the potential's less what the bare slabs gain in DFT. Band edges are the unstrained bulk crystals' in HSE06, plus spin–orbit shifts from r²SCAN in VASP where an element is as heavy as Cu (in a magnet, only with Se, Br, Te or I). They are lined up by the atoms' potentials in each slab's middle, and followed to the interface along any field there. Where a metal's carriers enter r²SCAN's own bands, they are read just behind the relaxed atoms. The crystals were relaxed once beforehand in VASP's r²SCAN+rVV10, and PET-MAD ranked their faces.", "check_against_measurements": {"summary": "The valence offsets were compared with published measurements on 103 pairs, whatever face was measured, and the conduction offsets on 40, many of them derived from measured gaps. They were 0.91 and 0.93 eV off (root mean square). Half of the valence offsets were within 0.38 eV, but 19 missed by over 1 eV, and the worst by 3.9 eV. Sorted afterwards, those with a face that is said to be made neutral by a partly filled plane, or with a warning of a field, did no better than predicting no change, and those with a gap of over 6 eV were about 1.2 eV off. The work and the dipole are unchecked. About a fifth of the library was added after this comparison: most of its magnets, ordered alloys and semimetals, every crystal of over 24 atoms, and those with Pr, Nd or a noble gas.", "properties": {"valence offset": {"bar": "missed, with a mean error in a change of 0.92 eV, against a bar of 0.35 and 1.76 for predicting no change", "least_change_taken_as_resolved": "0.95 eV"}, "conduction offset": {"bar": "missed, with a mean error in a change of 0.70 eV, against a bar of 0.35 and 1.42 for predicting no change", "least_change_taken_as_resolved": "0.95 eV"}}}, "no_result": "The band edges of bulk Bi₂WO₆ couldn't be calculated, so no DFT was run on the interface. The electrons did not reach self-consistency.", "run_times": ["r²SCAN+rVV10 potentials and edges of a bulk crystal in our DFT code, 2 runs (6 to 36 atoms): 4 to 12 s each on 16 vCPUs (AMD EPYC).", "HSE06 band edges of a bulk crystal in our DFT code (6 atoms): 6 s on 16 vCPUs (AMD EPYC).", "HSE06 band edges of a bulk crystal in our DFT code (36 atoms): 23 s on 60 vCPUs (AMD EPYC).", "structure search with the learned potential PET-MAD and D3 (243 atoms): 962 s on 16 vCPUs (AMD EPYC)."]}